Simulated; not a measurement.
{"material": "P4₂/mnm GeO₂(110) on P6₃/mmc MoS₂(0001)", "family": "junctions of semiconductors and insulators", "design": {"substrate": "MoS2", "film": "GeO2", "fit": 1}, "method": "One abrupt interface between two stoichiometric slabs in vacuum, at 0 K, with the film strained to the substrate. Indices are on the axes of each space group's standard setting. Each crystal was relaxed beforehand in r²SCAN+rVV10 in VASP. The learned potential PET-MAD ranked its faces and endings, and with D3 chose the arrangement, and but for magnetic metals and some other magnets set the film's thinning and inner displacements and each slab's far face, which DFT holds as they are. r²SCAN+rVV10 in our DFT code (PAW, 480 eV, dipole correction) relaxed up to 6 Å on each side of the interface, and the same atoms of each slab alone, for up to three pairs of endings. The values are those of the pair with the highest work of separation less the cost of its two cuts, which is the potential's less what the bare slabs gain in DFT. Band edges are those of the unstrained bulk crystals in HSE06, plus any spin–orbit shift from r²SCAN in VASP, lined up by the atoms' potentials in each slab's middle, and followed to the interface along any field there.", "check_against_measurements": {"summary": "The valence offsets were compared with published measurements on 103 pairs, whatever face was measured, and the conduction offsets on 40, many of them derived from measured gaps. They were 0.91 and 0.93 eV off (root mean square). Half of the valence offsets were within 0.38 eV, but 19 missed by over 1 eV, and the worst by 3.9 eV. Sorted afterwards, those with a face that is said to be made neutral by a partly filled plane, or with a warning of a field, did no better than predicting no change, and those with a gap of over 6 eV were about 1.2 eV off. The work and the dipole are unchecked. About a fifth of the library was added after this comparison: most of its magnets, ordered alloys and semimetals, every crystal of over 24 atoms, and those with Pr, Nd or a noble gas.", "properties": {"valence offset": {"bar": "missed, with a mean error in a change of 0.92 eV, against a bar of 0.35 and 1.76 for predicting no change", "least_change_taken_as_resolved": "0.95 eV"}, "conduction offset": {"bar": "missed, with a mean error in a change of 0.70 eV, against a bar of 0.35 and 1.42 for predicting no change", "least_change_taken_as_resolved": "0.95 eV"}}}, "warnings": ["Nothing tests how far the two crystals would react in time, or whether this interface could be grown. Other faces, endings or oxygen contents can give very different values."], "caution": "Some of these results are doubtful; see the notes after them.", "substrate": {"formula": "MoS2", "space_group": "P6_3/mmc", "lattice_lengths_A": [3.175, 3.175, 12.402], "face": "(0001)", "cells_in_the_ending": 1, "outer_planes_before_relaxing": "S, Mo at 1.6 Å", "on_the_relaxed_bare_face": "each element's outermost atom lies at a depth of 0.0 Å for S and 1.6 Å for Mo", "hse06_gap_eV": 1.45, "r2scan_rvv10_gap_without_spin_orbit_coupling_eV": 1.01, "spin_orbit_coupling_included": true, "bare_ionisation_energy_eV": 5.73, "bare_electron_affinity_eV": 4.29}, "film": {"formula": "GeO2", "space_group": "P4_2/mnm", "lattice_lengths_A": [4.4, 4.4, 2.875], "face": "(110)", "cells_in_the_ending": 1, "outer_planes_before_relaxing": "O, Ge₂O₂ at 1.2 Å, O at 2.4 Å", "on_the_relaxed_bare_face": "each element's outermost atom lies at a depth of 0.0 Å for O and 1.1 Å for Ge", "note": "The lattice lengths are the unstrained crystal's, and the bare levels the strained film's.", "hse06_gap_eV": 3.75, "r2scan_rvv10_gap_without_spin_orbit_coupling_eV": 2.51, "spin_orbit_coupling_included": true, "bare_ionisation_energy_eV": 9.4, "bare_electron_affinity_eV": 5.65}, "fit": "2 cells of GeO₂(110) on 4 of MoS₂(0001), with [001] along [1-100], in 34.9 Å² and 120 atoms; the film is strained by +2.1% and −4.4% in the plane and +1.8% along its normal", "values": {"valence_offset_eV": -3.75, "conduction_offset_eV": -1.45, "work_of_separation_J_per_m2": 0.34, "shortest_distance_across_A": 2.92, "interface_dipole_eV": -0.08, "alignment": "staggered (type II), with the lower conduction edge in GeO₂ and the higher valence edge in MoS₂"}, "standard_errors": {"valence_offset_eV": 0.2, "conduction_offset_eV": 0.2, "interface_dipole_eV": 0.2}, "definitions": {"valence_offset_eV": "The film's valence edge less the substrate's.", "conduction_offset_eV": "The film's conduction edge less the substrate's.", "work_of_separation_J_per_m2": "The energy to part the interface into two relaxed slabs, with the film still strained.", "shortest_distance_across_A": "The shortest distance between an atom of the substrate and one of the film.", "interface_dipole_eV": "How far joining raises the film's levels against the substrate's, from where a common vacuum level puts them.", "standard_errors": "Rough allowances for tied endings, a field in a slab, charge in r²SCAN's bands or a semimetal's gap on the k-mesh. They aren't statistical, and leave out the method's own error."}, "search": ["the learned potential PET-MAD, with D3's dispersion, relaxed 32 placings, and has a work of separation of 0.44 J/m² for this one", "MoS₂ ends, before relaxing and in one cell of its face, in S, Mo at 1.6 Å", "GeO₂ ends, before relaxing and in one cell of its face, in O, Ge₂O₂ at 1.2 Å, O at 2.4 Å"], "other_endings": [], "bonding": "shortest distance across 2.92 Å (O–S, the film's atom first); contacts within 1.17 times their covalent radii and 0.7 Å of both atoms' shortest: none", "structure": {"cell_A": [[0.0, 5.499, 0.0], [-6.35, 0.0, 0.0], [0.0, 0.0, 56.0]], "symbols": "S Mo S S Mo S S Mo S S Mo S S Mo S S Mo S S Mo S S Mo S S Mo S S Mo S S Mo S S Mo S S Mo S S Mo S S Mo S S Mo S O Ge Ge O O O O Ge Ge O O O O Ge Ge O O O O Ge Ge O O O O Ge Ge O O O O Ge Ge O O O O Ge Ge O O O O Ge Ge O O O O Ge Ge O O O O Ge Ge O O O O Ge Ge O O O O Ge Ge O O O", "substrate_atoms": 48, "positions_from_the_learned_potential_A": [[-1.59, 0.92, 6.76], [-3.18, 1.83, 8.32], [-1.59, 0.92, 9.87], [-3.17, 1.83, 12.92], [-1.59, 0.92, 14.48], [-3.17, 1.83, 16.03], [-1.59, 0.92, 19.12], [-3.17, 1.83, 20.68], [-1.59, 0.92, 22.23], [-3.16, 5.5, 25.23], [-1.57, 4.58, 26.79], [-3.15, 0.0, 28.33], [-3.18, 3.67, 6.76], [-4.76, 4.58, 8.32], [-3.18, 3.67, 9.87], [-4.76, 4.58, 12.92], [-3.17, 3.67, 14.48], [-4.76, 4.58, 16.03], [-3.17, 3.67, 19.12], [-4.76, 4.58, 20.68], [-3.17, 3.67, 22.23], [-4.75, 2.75, 25.24], [-3.16, 1.84, 26.79], [-4.75, 2.75, 28.35], [-4.76, 0.92, 6.76], [-0.0, 1.83, 8.32], [-4.76, 0.92, 9.87], [-0.0, 1.83, 12.92], [-4.76, 0.92, 14.48], [-0.0, 1.83, 16.03], [-4.76, 0.92, 19.12], [-0.0, 1.83, 20.68], [-4.76, 0.92, 22.23], [-6.33, 0.01, 25.24], [-4.75, 4.58, 26.79], [-6.33, 0.01, 28.36], [-0.0, 3.67, 6.76], [-1.59, 4.58, 8.32], [-0.0, 3.67, 9.87], [-1.59, 4.58, 12.92], [-0.0, 3.67, 14.48], [-1.59, 4.58, 16.03], [-0.0, 3.67, 19.12], [-1.59, 4.58, 20.68], [-0.0, 3.67, 22.23], [-1.57, 2.75, 25.24], [-6.33, 1.84, 26.8], [-1.57, 2.75, 28.35], [-0.34, 4.09, 49.24], [-3.52, 4.09, 47.83], [-0.34, 5.46, 48.13], [-4.69, 5.46, 48.12], [-2.35, 5.46, 48.11], [-0.34, 4.09, 46.77], [-3.52, 4.09, 46.01], [-0.34, 4.09, 44.87], [-3.52, 5.46, 44.76], [-1.59, 5.46, 44.81], [-5.45, 5.46, 44.81], [-3.52, 4.09, 43.58], [-0.34, 4.09, 42.87], [-3.52, 4.09, 41.65], [-0.34, 5.46, 41.65], [-4.75, 5.46, 41.65], [-2.29, 5.47, 41.64], [-0.34, 4.09, 40.42], [-3.52, 4.09, 39.71], [-0.34, 4.09, 38.48], [-3.52, 5.46, 38.48], [-1.57, 5.46, 38.48], [-5.46, 5.47, 38.48], [-3.52, 4.09, 37.25], [-0.34, 4.09, 36.54], [-3.52, 4.09, 35.28], [-0.35, 5.46, 35.37], [-4.76, 5.46, 35.3], [-2.28, 5.46, 35.3], [-0.35, 4.09, 34.11], [-3.52, 4.09, 33.35], [-0.35, 4.09, 32.3], [-3.52, 5.46, 32.02], [-1.52, 5.46, 31.99], [-5.52, 5.46, 32.01], [-3.52, 4.08, 30.89], [-0.34, 1.34, 49.24], [-3.52, 1.34, 47.83], [-0.34, 2.71, 48.13], [-4.69, 2.71, 48.12], [-2.35, 2.71, 48.11], [-0.34, 1.34, 46.77], [-3.52, 1.34, 46.01], [-0.34, 1.34, 44.87], [-3.52, 2.71, 44.76], [-1.59, 2.71, 44.81], [-5.45, 2.71, 44.81], [-3.52, 1.34, 43.58], [-0.34, 1.34, 42.87], [-3.52, 1.34, 41.65], [-0.34, 2.71, 41.65], [-4.75, 2.71, 41.65], [-2.29, 2.72, 41.64], [-0.34, 1.34, 40.42], [-3.52, 1.34, 39.71], [-0.34, 1.34, 38.48], [-3.52, 2.71, 38.48], [-1.57, 2.71, 38.48], [-5.46, 2.72, 38.48], [-3.52, 1.34, 37.25], [-0.34, 1.34, 36.54], [-3.52, 1.34, 35.28], [-0.35, 2.71, 35.37], [-4.76, 2.71, 35.3], [-2.28, 2.71, 35.31], [-0.35, 1.34, 34.11], [-3.52, 1.34, 33.35], [-0.35, 1.34, 32.3], [-3.52, 2.71, 32.03], [-1.52, 2.71, 32.01], [-5.53, 2.71, 31.99], [-3.53, 1.34, 30.9]], "relaxed_positions_A": [[-1.59, 0.92, 6.76], [-3.18, 1.83, 8.32], [-1.59, 0.92, 9.87], [-3.17, 1.83, 12.92], [-1.59, 0.92, 14.48], [-3.17, 1.83, 16.03], [-1.59, 0.92, 19.12], [-3.17, 1.83, 20.68], [-1.59, 0.92, 22.23], [-3.16, 5.49, 25.28], [-1.57, 4.58, 26.83], [-3.15, -0.0, 28.36], [-3.18, 3.67, 6.76], [-4.76, 4.58, 8.32], [-3.18, 3.67, 9.87], [-4.76, 4.58, 12.92], [-3.17, 3.67, 14.48], [-4.76, 4.58, 16.03], [-3.17, 3.67, 19.12], [-4.76, 4.58, 20.68], [-3.17, 3.67, 22.23], [-4.75, 2.75, 25.28], [-3.16, 1.83, 26.83], [-4.75, 2.75, 28.39], [-4.76, 0.92, 6.76], [-0.0, 1.83, 8.32], [-4.76, 0.92, 9.87], [0.0, 1.83, 12.92], [-4.76, 0.92, 14.48], [0.0, 1.83, 16.03], [-4.76, 0.92, 19.12], [0.0, 1.83, 20.68], [-4.76, 0.92, 22.23], [-6.33, -0.0, 25.29], [-4.74, 4.58, 26.84], [-6.33, -0.01, 28.4], [-0.0, 3.67, 6.76], [-1.59, 4.58, 8.32], [-0.0, 3.67, 9.87], [-1.59, 4.58, 12.92], [0.0, 3.67, 14.48], [-1.59, 4.58, 16.03], [0.0, 3.67, 19.12], [-1.59, 4.58, 20.68], [0.0, 3.67, 22.23], [-1.57, 2.74, 25.28], [-6.33, 1.83, 26.84], [-1.57, 2.74, 28.4], [-0.35, 4.09, 49.27], [-3.52, 4.09, 47.86], [-0.35, 5.46, 48.16], [-4.69, 5.46, 48.15], [-2.35, 5.46, 48.15], [-0.35, 4.09, 46.8], [-3.52, 4.09, 46.04], [-0.35, 4.09, 44.91], [-3.52, 5.46, 44.79], [-1.59, 5.46, 44.85], [-5.45, 5.46, 44.84], [-3.52, 4.09, 43.62], [-0.35, 4.09, 42.9], [-3.52, 4.09, 41.68], [-0.35, 5.46, 41.68], [-4.75, 5.46, 41.68], [-2.29, 5.47, 41.67], [-0.35, 4.09, 40.45], [-3.52, 4.09, 39.74], [-0.35, 4.09, 38.51], [-3.52, 5.46, 38.51], [-1.57, 5.46, 38.51], [-5.47, 5.47, 38.51], [-3.52, 4.09, 37.28], [-0.35, 4.09, 36.57], [-3.52, 4.09, 35.28], [-0.35, 5.46, 35.39], [-4.77, 5.46, 35.35], [-2.28, 5.46, 35.35], [-0.35, 4.09, 34.14], [-3.52, 4.09, 33.39], [-0.35, 4.09, 32.32], [-3.52, 5.46, 32.04], [-1.52, 5.46, 32.04], [-5.52, 5.46, 32.06], [-3.52, 4.09, 30.93], [-0.35, 1.34, 49.27], [-3.52, 1.34, 47.86], [-0.35, 2.71, 48.16], [-4.69, 2.71, 48.15], [-2.35, 2.71, 48.15], [-0.35, 1.34, 46.8], [-3.52, 1.34, 46.04], [-0.35, 1.34, 44.91], [-3.52, 2.71, 44.79], [-1.59, 2.71, 44.85], [-5.45, 2.71, 44.84], [-3.52, 1.34, 43.62], [-0.35, 1.34, 42.9], [-3.52, 1.34, 41.68], [-0.35, 2.71, 41.68], [-4.75, 2.71, 41.68], [-2.29, 2.72, 41.67], [-0.35, 1.34, 40.45], [-3.52, 1.34, 39.74], [-0.35, 1.34, 38.51], [-3.52, 2.71, 38.51], [-1.57, 2.71, 38.51], [-5.47, 2.72, 38.51], [-3.52, 1.34, 37.28], [-0.35, 1.34, 36.57], [-3.52, 1.34, 35.28], [-0.35, 2.71, 35.39], [-4.77, 2.71, 35.35], [-2.28, 2.71, 35.35], [-0.35, 1.34, 34.14], [-3.52, 1.34, 33.4], [-0.35, 1.34, 32.32], [-3.52, 2.72, 32.04], [-1.53, 2.71, 32.06], [-5.52, 2.71, 32.04], [-3.52, 1.34, 30.94]], "largest_force_eV_per_A": 0.061}, "notes_on_the_results": {"warnings": ["In r²SCAN's narrower gaps the two crystals' bands overlap, so charge that passes between them may make the offsets too small.", "The joined cell has rearranged, moving an atom of Mo in MoS₂ by 1.8 Å, and another search could end elsewhere.", "Alone, the slab of MoS₂ has rearranged, moving an atom of Mo by 1.8 Å, much as in the joined cell. Its bare levels are that slab's, and the work is measured against it."]}, "run_times": ["structure search with the learned potential PET-MAD and D3 (120 atoms): 577 s on 16 vCPUs (Intel Xeon).", "r²SCAN+rVV10 potentials and edges of a bulk crystal in our DFT code, 2 runs (6 atoms): 4 to 5 s each on 16 vCPUs (AMD EPYC, Intel Xeon).", "HSE06 band edges of a bulk crystal in our DFT code, 2 runs (6 atoms): 5 to 6 s each on 16 vCPUs (AMD EPYC).", "r²SCAN+rVV10 relaxation of a slab in our DFT code, 3 runs (48 to 120 atoms): 24 to 422 s each on 16 vCPUs (AMD EPYC, Intel Xeon).", "r²SCAN+rVV10 single point of a slab in our DFT code, 3 runs (48 to 120 atoms): 22 to 211 s each on 16 vCPUs (AMD EPYC, Intel Xeon)."]}